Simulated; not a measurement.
{"formula": "Sc4PdGe3", "space_group": "Pmm2", "property": "Bader charges", "method": {"name": "r²SCAN, with Bader's analysis of the density", "program": "our DFT code", "known_error": "In our tests on over 100 crystals, our DFT code's and VASP's mean charges of an element differed by 0.01 e in the median, and by about 0.3 e at most, in perchlorates, where our DFT code's match a calculation with all the electrons."}, "notes": ["Sites are numbered by element in the order of the structure's list, and are given only where an element's atoms differ by 0.05 e or more.", "A Bader charge is not an oxidation state: in a salt it's usually smaller, and in an alloy it also counts how the atoms share the space.", "Our own script averages the atoms' charges, and gives any maximum of the density on a bond between two like atoms of a non-metal or metalloid to those atoms.", "Electrons between the atoms, as in an electride, count as an atom's unless the density has a maximum there."], "structure": {"cell": {"a": 3.898, "b": 3.868, "c": 10.189}, "sites": [["Sc", "1a", 0, 0, 0], ["Sc", "1b", 0, 0.5, 0.2778], ["Sc", "1c", 0.5, 0, 0.5029], ["Sc", "1d", 0.5, 0.5, 0.7772], ["Pd", "1a", 0, 0, 0.7263], ["Ge", "1b", 0, 0.5, 0.5506], ["Ge", "1c", 0.5, 0, 0.2292], ["Ge", "1d", 0.5, 0.5, 0.0546]], "relaxed_in": "r²SCAN", "starting_structure": "a guess, made by putting other elements into a known structure and scaling its cell"}, "values": {"mean_charges_e": {"Sc": 1.53, "Pd": -1.71, "Ge": -1.47}, "charges_of_unlike_sites_e": {"Sc1": 1.52, "Sc2": 1.49, "Sc3": 1.52, "Sc4": 1.59, "Ge1": -1.53, "Ge2": -1.45, "Ge3": -1.44}, "mean_basin_volumes_Å3": {"Sc": 11.8, "Pd": 27.4, "Ge": 26.3}}, "ground_state": {"method": "r²SCAN", "program": "our DFT code", "energy_above_hull_meV_per_atom": 71, "magnetic_order": "none"}, "run_times": {"this_property": ["Our DFT code, r²SCAN single point with Bader charges (8 atoms, 616 k-points): 39 s on 4 vCPUs (AMD EPYC)."]}}